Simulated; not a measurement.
{"formula": "CsGd(NH2)4", "space_group": "Cc", "property": "refractive index and optical absorption", "method": {"name": "r²SCAN by independent particles, moved to HSE06's gap, without excitons, local fields, phonons or spin–orbit coupling", "program": "dft", "known_error": "We have no test on magnets, and in our tests on 54 other crystals with direct gaps over 1.2 eV, it missed the refractive index measured below the gap by 3% on average."}, "notes": ["In a magnet one shift for all transitions is crude, and those within an ion's own shell, which colour many such crystals, are missing. r²SCAN misplaces the f levels of Gd, so the transitions from or to them are unreliable.", "The onsets share the error of HSE06's gap. In our tests on 150 semiconductors to which it gave 1 to 4 eV, HSE06 missed the measured gap by 0.3 eV on average, and was up to about 1 eV too narrow in ionic ones.", "The remaining notes are on the crystal's structure and ground state.", "The gap in r²SCAN is typically 20 to 30% too narrow, by our tests.", "r²SCAN can choose the wrong magnetic order, or give one to a crystal that really has none."], "values": {"refractive_index_at_long_wavelengths": 1.67, "electronic_permittivity": 2.8, "refractive_index_at_589_nm": 1.7, "refractive_index_at_589_nm_by_polarisation": {"at 42° from a": 1.68, "at 19° from c": 1.71, "along b": 1.72}, "birefringence_at_long_wavelengths": 0.032, "birefringence_at_589_nm": 0.04, "abbe_number": 31, "onset_of_direct_absorption_at_1_per_μm_eV": 4.09, "onset_above_band_gap_eV": 0.12, "onset_of_direct_absorption_at_10_per_μm_eV": 5.33, "direct_absorption_at_589_nm_per_μm": 0, "efficiency_of_an_ideal_solar_cell_0.5_μm_thick_by_direct_absorption_percent": 0.0}, "structure": {"cell": {"a": 7.285, "b": 18.027, "c": 5.877, "beta": 112.59}, "sites": [["Cs", "4a", 0, 0.1918, 0], ["Gd", "4a", -0.0117, 0.4342, 1.0014], ["N", "4a", 0.2115, 0.3469, 0.9339], ["N", "4a", 0.1839, 0.4585, 0.4331], ["N", "4a", 0.29, 0.0408, 0.071], ["N", "4a", 0.2915, 0.1586, 0.5885], ["H", "4a", 0.1809, 0.3135, 0.784], ["H", "4a", 0.1531, 0.0173, 1.0233], ["H", "4a", 0.1438, 0.1594, 0.5559], ["H", "4a", 0.1854, 0.4246, 0.573], ["H", "4a", 0.2813, 0.0726, 0.9234], ["H", "4a", 0.3378, 0.374, 0.9455], ["H", "4a", 0.3257, 0.4776, 0.4851], ["H", "4a", 0.3566, 0.181, 0.7608]], "relaxed_in": "r²SCAN", "starting_structure": "a guess, made by putting other elements into another crystal's structure, and relaxing or resizing it with learned potentials"}, "ground_state": {"method": "r²SCAN", "program": "dft", "energy_above_hull_meV_per_atom": 0, "magnetic_order": "antiferromagnetic"}, "notes_on_the_results": {"notes": ["Every transition is moved up by 0.89 eV, which makes the least direct gap 4.04 eV, as in HSE06. The band gap in HSE06 is 3.97 eV, and without phonons nothing is absorbed between the two.", "The transition across r²SCAN's least direct gap, at Γ, is weak: its Kane energy 2|p|²/m is 0.62 eV, as a mean over polarisations. No transition at that point up to 3.0 eV higher has a mean Kane energy of 1 eV.", "Some polarisation reaches 1 per μm at 4.06 eV, and at 4.33 eV all of them do, a spread of 0.27 eV. The first polarisation lies at 9° from c and the last at 9° from a, 86° apart.", "Up to 11 eV, the mean ε₂, smoothed by 0.1 eV, has a peak of 2.1 at 8.6 eV."]}, "run_times": {"this_property": ["HSE06 single point with band energies (28 atoms, 15 k-points, bands at 6 k-points, spin-polarised): 28 s on 16 vCPUs (AMD EPYC).", "r²SCAN single point with independent-particle optics (28 atoms, 120 k-points, 60-point k-mesh for the optics, 158 bands, k·p interpolation between the k-points, spin-polarised): 2.2 min on 16 vCPUs (Intel Xeon).", "r²SCAN single point with independent-particle optics (28 atoms, 120 k-points, 1 k-point for the optics, 67 empty bands, spin-polarised): 3.7 min on 16 vCPUs (Intel Xeon).", "Together these used 1.7 vCPU-hours."]}}